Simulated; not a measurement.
{"series": "N replaced by 3 F (3/4 for each (1×1) cell), on bare (100) faces of the class: metallic nitride", "what_changes": "the material, and with it the slab's cell and thickness", "about": "These values are gathered from the members' own records, and the series may have further members that aren't given here. A pair of members is compared in the methods that have both. The methods disagree on it if two put it in opposite orders, each by more than any stated margin, and it's otherwise too close to tell if one is within that margin. Signs are counted likewise. A percentage is null where the mean size is within the margin. Agreement between methods doesn't show that they're right.", "quantities": [{"quantity": "the mean energy of N(surface) + 3 HF(g) → 3 F(surface) + NH₃(g), in eV", "methods_and_checks": [{"for": ["bare HfN(100), at 7.4 per nm²", "bare NbN(100), at 7.7 per nm²", "bare TiN(100), at 8.4 per nm²", "bare VN(100), at 9.0 per nm²", "bare ZrN(100), at 7.2 per nm²"], "about": "r²SCAN+rVV10, on the lowest structures that a search on learned potentials and DFT's relaxations found. A mean or a change counts from the starting surface. RPBE and rev-vdW-DF2 are single points on the r²SCAN+rVV10 structures and lattice, and of those only rev-vdW-DF2 has dispersion. The cell keeps the untreated lattice, so a modified layer can be strained. Energies have no zero-point, thermal or spin–orbit terms, and none is a barrier. These values haven't been checked against measurements."}, {"for": ["bare cubic TaN(100), at 7.8 per nm²"], "about": "r²SCAN+rVV10, on the lowest structures that a search on learned potentials and DFT's relaxations found. A mean or a change counts from the starting surface. RPBE and rev-vdW-DF2 are single points on the r²SCAN+rVV10 structures and lattice, and of those only rev-vdW-DF2 has dispersion. The cell keeps the untreated lattice, so a modified layer can be strained. Energies have no zero-point, thermal or spin–orbit terms, and none is a barrier. These values haven't been checked against measurements. "}], "members": [{"member": "bare HfN(100), at 7.4 per nm²", "note": "Back bonds broken in the cell, besides those of the atoms that were exchanged: 4. Added atoms that lie beneath a neighbour: 6. Atoms other than H, N, O, S and halogens that lie over 1.2 Å from the starting places that they best match: 3 Hf (up to 4.3 Å; 3 lifted by over 1.5 Å, and at most 3.1). Its own record lists a doubt.", "r²SCAN+rVV10": -4.2, "RPBE": -3.35, "rev-vdW-DF2": -3.58}, {"member": "bare NbN(100), at 7.7 per nm²", "note": "Back bonds broken in the cell, besides those of the atoms that were exchanged: 10. Added atoms that lie beneath a neighbour: 8. Atoms other than H, N, O, S and halogens that lie over 1.2 Å from the starting places that they best match: 8 Nb (up to 4.1 Å; 8 lifted by over 1.5 Å, and at most 4.1). With so many moved, another matching of the atoms could give far fewer broken and new bonds. The added atoms have parted a group of 26 of its own atoms from the rest, so which atom came from where is unsure. Its own record lists a doubt.", "r²SCAN+rVV10": -3.27, "RPBE": -2.53, "rev-vdW-DF2": -2.56}, {"member": "bare TiN(100), at 8.4 per nm²", "note": "Back bonds broken in the cell, besides those of the atoms that were exchanged: 5. Added atoms that lie beneath a neighbour: 6. Atoms other than H, N, O, S and halogens that lie over 1.2 Å from the starting places that they best match: 4 Ti (up to 5.1 Å; 3 lifted by over 1.5 Å, and at most 3.7). New bonds among the surface's own atoms: 1 Ti–N.", "r²SCAN+rVV10": -3.41, "RPBE": -2.52, "rev-vdW-DF2": -2.77}, {"member": "bare VN(100), at 9.0 per nm²", "note": "Back bonds broken in the cell, besides those of the atoms that were exchanged: 5. Added atoms that lie beneath a neighbour: 6. Atoms other than H, N, O, S and halogens that lie over 1.2 Å from the starting places that they best match: 4 V (up to 4.6 Å; 3 lifted by over 1.5 Å, and at most 3.5). Its own record lists a doubt.", "r²SCAN+rVV10": -3.07, "RPBE": -1.73, "rev-vdW-DF2": -1.79}, {"member": "bare ZrN(100), at 7.2 per nm²", "note": "Back bonds broken in the cell, besides those of the atoms that were exchanged: 3. Added atoms that lie beneath a neighbour: 3. Atoms other than H, N, O, S and halogens that lie over 1.2 Å from the starting places that they best match: 3 Zr (up to 3.1 Å; 2 lifted by over 1.5 Å, and at most 2.6).", "r²SCAN+rVV10": -4.12, "RPBE": -3.05, "rev-vdW-DF2": -3.51}, {"member": "bare cubic TaN(100), at 7.8 per nm²", "note": "Back bonds broken in the cell, besides those of the atoms that were exchanged: 10. Added atoms that lie beneath a neighbour: 8. Atoms other than H, N, O, S and halogens that lie over 1.2 Å from the starting places that they best match: 8 Ta (up to 4.0 Å; 8 lifted by over 1.5 Å, and at most 4.0). With so many moved, another matching of the atoms could give far fewer broken and new bonds. The added atoms have parted a group of 26 of its own atoms from the rest, so which atom came from where is unsure. Its own record lists a doubt.", "r²SCAN+rVV10": -4.26, "RPBE": -3.49, "rev-vdW-DF2": -3.5}], "agreement": {"margin": 0.03, "all methods": {"on_each_member's_sign": {"agree": 6, "disagree": 0}, "on_each_pair's_order": {"agree": 12, "disagree": 1, "too_close_to_tell": 2}}, "RPBE against r²SCAN+rVV10": {"on_each_member's_sign": {"agree": 6, "disagree": 0}, "on_each_pair's_order": {"agree": 14, "disagree": 0, "too_close_to_tell": 1}, "mean_difference": 0.943, "mean_absolute_difference_as_percent_of_the_mean_size": 25.3, "mean_absolute_difference_in_changes_between_members_as_percent_of_their_mean_size": 41.7}, "rev-vdW-DF2 against r²SCAN+rVV10": {"on_each_member's_sign": {"agree": 6, "disagree": 0}, "on_each_pair's_order": {"agree": 13, "disagree": 1, "too_close_to_tell": 1}, "mean_difference": 0.77, "mean_absolute_difference_as_percent_of_the_mean_size": 20.7, "mean_absolute_difference_in_changes_between_members_as_percent_of_their_mean_size": 40.6}}}, {"quantity": "the change of the work function, in eV", "methods_and_checks": [{"for": ["bare HfN(100), at 7.4 per nm²", "bare NbN(100), at 7.7 per nm²", "bare TiN(100), at 8.4 per nm²", "bare VN(100), at 9.0 per nm²", "bare ZrN(100), at 7.2 per nm²"], "about": "r²SCAN+rVV10, on the lowest structures that a search on learned potentials and DFT's relaxations found. A mean or a change counts from the starting surface. RPBE and rev-vdW-DF2 are single points on the r²SCAN+rVV10 structures and lattice, and of those only rev-vdW-DF2 has dispersion. The cell keeps the untreated lattice, so a modified layer can be strained. Energies have no zero-point, thermal or spin–orbit terms, and none is a barrier. These values haven't been checked against measurements. A rebuilt layer's shift of levels depends on the structure that its search ended in, which all the methods share. In 76 such layers a second search moved it by a mean 22% (0.24 eV) in r²SCAN+rVV10, and by up to 2 eV, with a change of sign. It moved 78 plain overlayers' shifts by a mean 4%, and seven of those by 0.05 to 0.5 eV."}, {"for": ["bare cubic TaN(100), at 7.8 per nm²"], "about": "r²SCAN+rVV10, on the lowest structures that a search on learned potentials and DFT's relaxations found. A mean or a change counts from the starting surface. RPBE and rev-vdW-DF2 are single points on the r²SCAN+rVV10 structures and lattice, and of those only rev-vdW-DF2 has dispersion. The cell keeps the untreated lattice, so a modified layer can be strained. Energies have no zero-point, thermal or spin–orbit terms, and none is a barrier. These values haven't been checked against measurements. A rebuilt layer's shift of levels depends on the structure that its search ended in, which all the methods share. In 76 such layers a second search moved it by a mean 22% (0.24 eV) in r²SCAN+rVV10, and by up to 2 eV, with a change of sign. It moved 78 plain overlayers' shifts by a mean 4%, and seven of those by 0.05 to 0.5 eV."}], "members": [{"member": "bare HfN(100), at 7.4 per nm²", "note": "Its own record lists a doubt.", "r²SCAN+rVV10": 2.37, "RPBE": 2.43, "rev-vdW-DF2": 2.2}, {"member": "bare NbN(100), at 7.7 per nm²", "note": "Its own record lists a doubt.", "r²SCAN+rVV10": 2.73, "RPBE": 2.61, "rev-vdW-DF2": 2.44}, {"member": "bare TiN(100), at 8.4 per nm²", "r²SCAN+rVV10": 2.03, "RPBE": 1.85, "rev-vdW-DF2": 1.62}, {"member": "bare VN(100), at 9.0 per nm²", "note": "Its own record lists a doubt.", "r²SCAN+rVV10": 2.53, "RPBE": 2.02, "rev-vdW-DF2": 1.78}, {"member": "bare ZrN(100), at 7.2 per nm²", "r²SCAN+rVV10": 2.76, "RPBE": 2.76, "rev-vdW-DF2": 2.54}, {"member": "bare cubic TaN(100), at 7.8 per nm²", "note": "Its own record lists a doubt.", "r²SCAN+rVV10": 2.34, "RPBE": 2.2, "rev-vdW-DF2": 2.05}], "agreement": {"margin": 0.03, "all methods": {"on_each_member's_sign": {"agree": 6, "disagree": 0}, "on_each_pair's_order": {"agree": 11, "disagree": 2, "too_close_to_tell": 2}}, "RPBE against r²SCAN+rVV10": {"on_each_member's_sign": {"agree": 6, "disagree": 0}, "on_each_pair's_order": {"agree": 11, "disagree": 2, "too_close_to_tell": 2}, "mean_difference": -0.148, "mean_absolute_difference_as_percent_of_the_mean_size": 6.8, "mean_absolute_difference_in_changes_between_members_as_percent_of_their_mean_size": 68.5}, "rev-vdW-DF2 against r²SCAN+rVV10": {"on_each_member's_sign": {"agree": 6, "disagree": 0}, "on_each_pair's_order": {"agree": 11, "disagree": 2, "too_close_to_tell": 2}, "mean_difference": -0.355, "mean_absolute_difference_as_percent_of_the_mean_size": 14.4, "mean_absolute_difference_in_changes_between_members_as_percent_of_their_mean_size": 69.7}}}]}